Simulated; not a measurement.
{"material": "amorphous Sb₁₉Ge₁₈Se₅₃.₅Te₉.₄", "family": "chalcogenide glasses", "design": {"Ge": 18, "As": 0, "Sb": 19, "Si": 0, "Ga": 0, "chalcogens": {"Se": 85, "Te": 15}}, "nominal_atomic_percent": {"Sb": 19, "Ge": 18, "Se": 53.55, "Te": 9.45}, "method": "One small cell of this glass, which a learned potential quenched from the melt. r²SCAN-D3 in the DFT code relaxed the atoms without spin, in a cell whose volume the potential had set, and HSE06 was run on the result. A gap lies between a cell's highest filled and lowest empty levels at Γ. The gap without tail states leaves about four orbitals per hundred atoms out of each band. The formation energy is from the elements' crystals, with no correction. The quench is many orders of magnitude faster than any real melt's, and the glass has no hydrogen or pores, so a deposited film may be denser or lighter. This composition may crystallise or unmix when it is really melted. In tests r²SCAN-D3 lowered the potential's resting cells by 20 to 75 meV/atom, so the potential's structures are approximate.", "check_against_measurements": "None of these values has been checked against measurements.", "atoms_in_the_cell": {"Ge": 15, "Sb": 16, "Se": 44, "Te": 7}, "shows_crystalline_order": false, "formation_energy_ev_per_atom": -0.164, "r2scan_gap_ev": 0.928, "r2scan_gap_without_tail_states_ev": 1.533, "hse06_gap_ev": 1.257, "hse06_gap_without_tail_states_ev": 1.973, "relaxation": {"converged": true, "steps": 18, "energy_change_ev": -1.537, "largest_force_left_ev_per_angstrom": 0.056}, "structure_from_the_learned_potential": {"cubic_cell_side_angstrom": 13.785, "positions_angstrom": {"Ge": [[2.426, 7.825, 3.827], [5.084, 1.801, 6.315], [6.375, 9.942, 5.492], [4.126, 4.862, 4.64], [1.086, 5.056, 6.641], [1.013, 12.301, 9.799], [8.592, 1.209, 12.686], [6.337, 7.675, 12.608], [11.906, 12.848, 2.959], [0.053, 6.244, 12.905], [0.885, 13.129, 1.217], [2.89, 11.025, 3.838], [5.946, 9.988, 9.788], [7.354, 11.454, 12.697], [3.788, 12.744, 8.591]], "Sb": [[2.296, 5.321, 9.694], [9.67, 3.617, 10.179], [9.977, 10.745, 5.335], [12.146, 4.01, 4.215], [13.396, 9.489, 1.637], [8.983, 6.26, 3.806], [4.805, 1.236, 3.12], [1.338, 2.466, 12.678], [10.819, 0.912, 6.166], [12.312, 10.949, 11.673], [12.506, 7.854, 5.493], [3.277, 5.708, 0.679], [6.546, 6.013, 9.343], [7.078, 11.917, 2.51], [9.065, 2.947, 1.739], [9.742, 8.314, 10.726]], "Se": [[8.291, 9.153, 12.916], [3.124, 1.271, 5.137], [6.835, 1.335, 4.78], [11.18, 10.805, 1.817], [10.296, 10.701, 10.008], [2.583, 0.837, 0.526], [4.635, 8.756, 11.337], [13.011, 13.384, 10.879], [2.126, 9.615, 5.552], [1.961, 6.993, 7.663], [6.964, 2.047, 0.424], [3.099, 12.652, 10.878], [3.248, 9.504, 2.114], [8.501, 4.805, 8.155], [8.72, 5.475, 1.343], [11.445, 7.08, 3.243], [8.054, 1.568, 10.414], [13.056, 1.74, 5.143], [12.448, 5.353, 6.583], [9.792, 0.051, 3.685], [1.697, 3.326, 8.132], [0.949, 11.101, 13.73], [5.47, 0.62, 8.336], [5.063, 11.954, 4.413], [6.819, 12.081, 10.486], [4.452, 10.492, 8.0], [12.585, 0.414, 1.049], [5.071, 3.854, 2.698], [2.077, 7.472, 12.913], [7.636, 9.514, 3.28], [1.172, 12.687, 3.566], [9.239, 12.772, 13.339], [10.283, 8.48, 6.653], [7.366, 5.683, 11.78], [7.648, 8.459, 8.898], [5.073, 4.158, 6.705], [10.437, 2.604, 13.274], [5.545, 11.473, 0.438], [4.703, 7.125, 4.57], [5.535, 7.135, 0.945], [1.719, 4.656, 4.387], [9.616, 3.901, 4.871], [1.621, 13.149, 7.651], [7.94, 11.517, 6.668]], "Te": [[11.975, 12.198, 6.781], [0.332, 9.801, 9.819], [3.823, 3.837, 12.37], [11.701, 2.281, 8.806], [0.21, 4.241, 0.826], [13.366, 5.282, 10.536], [11.968, 7.97, 13.412]]}}, "structure_relaxed_by_dft": {"cubic_cell_side_angstrom": 13.785, "positions_angstrom": {"Ge": [[2.419, 7.773, 3.464], [5.178, 1.82, 6.27], [6.523, 9.905, 5.339], [4.178, 4.838, 4.542], [1.415, 5.119, 6.865], [1.108, 12.179, 9.706], [8.612, 1.12, 12.906], [6.063, 7.643, 12.541], [12.177, 12.95, 3.202], [13.598, 6.334, 12.951], [0.98, 13.148, 1.029], [2.972, 10.915, 3.62], [5.836, 9.922, 9.623], [7.278, 11.4, 12.655], [3.822, 12.796, 8.478]], "Sb": [[2.175, 5.745, 9.986], [9.519, 3.566, 10.339], [9.959, 11.069, 5.086], [12.263, 4.061, 4.534], [13.606, 9.548, 1.508], [9.394, 6.536, 3.948], [4.79, 1.161, 3.116], [0.926, 2.495, 12.767], [10.518, 0.947, 6.581], [12.422, 11.025, 11.764], [12.434, 7.864, 5.955], [3.046, 5.634, 0.678], [6.328, 5.964, 9.24], [6.986, 12.057, 2.461], [9.344, 3.026, 1.843], [9.617, 8.413, 10.552]], "Se": [[8.055, 9.058, 12.862], [3.197, 1.222, 5.188], [6.864, 1.259, 4.717], [11.483, 10.86, 1.968], [10.356, 10.644, 9.894], [2.567, 0.933, 0.246], [4.454, 8.742, 11.165], [13.094, 13.337, 10.662], [1.944, 9.561, 5.212], [2.203, 7.157, 7.649], [7.12, 2.07, 0.7], [3.203, 12.678, 10.756], [3.4, 9.492, 1.88], [8.093, 4.382, 8.27], [9.261, 5.531, 1.412], [11.888, 7.155, 3.478], [7.955, 1.487, 10.68], [12.703, 1.679, 5.38], [12.764, 5.306, 6.895], [9.735, 13.338, 3.67], [2.073, 3.57, 8.525], [1.047, 11.137, 13.503], [5.392, 0.808, 8.398], [5.034, 11.884, 4.458], [6.896, 11.887, 10.375], [4.49, 10.544, 7.784], [12.705, 0.445, 0.981], [4.918, 3.74, 2.57], [1.873, 7.522, 13.06], [7.804, 9.727, 3.056], [1.539, 12.791, 3.319], [9.197, 12.592, 13.408], [10.062, 7.926, 6.685], [7.087, 5.681, 11.669], [7.525, 8.399, 8.732], [5.315, 4.202, 6.5], [10.532, 2.425, 13.324], [5.437, 11.567, 0.252], [4.688, 7.077, 4.329], [5.367, 6.956, 0.86], [1.788, 4.524, 4.621], [9.758, 4.182, 5.081], [1.663, 12.945, 7.494], [7.919, 11.55, 6.554]], "Te": [[11.778, 12.28, 6.998], [0.406, 9.7, 9.978], [3.464, 3.788, 12.289], [11.552, 2.4, 8.868], [13.683, 4.368, 0.919], [13.186, 5.369, 10.601], [11.84, 8.154, 13.507]]}}, "run_times": ["a learned potential's quench at 0.5 K/ps in LAMMPS, 4 melts to a run, 4 runs (400 to 401 atoms): 5,885 to 7,632 s each on 4 vCPUs (AMD EPYC).", "a learned potential's quench of 6 small cells in LAMMPS (83 atoms): 365 s on 4 vCPUs (AMD EPYC).", "r²SCAN-D3 relaxation, 6 runs (78 to 84 atoms): 255 to 559 s each on 16 vCPUs (Intel Xeon).", "r²SCAN-D3 single point, 6 runs (78 to 84 atoms): 10 to 25 s each on 16 vCPUs (AMD EPYC, Intel Xeon).", "HSE06 single point, 6 runs (78 to 84 atoms): 30 to 80 s each on 16 vCPUs (AMD EPYC, Intel Xeon)."]}